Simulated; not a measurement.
{"material": "P-3m1 HfS₂(0001) on P6₃mc CdBr₂(0001) [4H polytype]", "family": "junctions of semiconductors and insulators", "design": {"substrate": "CdBr2", "film": "HfS2", "fit": 1}, "method": "One abrupt interface between two stoichiometric slabs in vacuum, at 0 K, with the film strained to the substrate. Indices are on the axes of each space group's standard setting. Each crystal was relaxed beforehand in r²SCAN+rVV10 in VASP. The learned potential PET-MAD ranked its faces and endings, and with D3 chose the arrangement, and but for magnetic metals and some other magnets set the film's thinning and inner displacements and each slab's far face, which DFT holds as they are. r²SCAN+rVV10 in our DFT code (PAW, 480 eV, dipole correction) relaxed up to 6 Å on each side of the interface, and the same atoms of each slab alone, for up to three pairs of endings. The values are those of the pair with the highest work of separation less the cost of its two cuts, which is the potential's less what the bare slabs gain in DFT. Band edges are those of the unstrained bulk crystals in HSE06, plus any spin–orbit shift from r²SCAN in VASP, lined up by the atoms' potentials in each slab's middle, and followed to the interface along any field there.", "check_against_measurements": {"summary": "The valence offsets were compared with published measurements on 103 pairs, whatever face was measured, and the conduction offsets on 40, many of them derived from measured gaps. They were 0.91 and 0.93 eV off (root mean square). Half of the valence offsets were within 0.38 eV, but 19 missed by over 1 eV, and the worst by 3.9 eV. Sorted afterwards, those with a face that is said to be made neutral by a partly filled plane, or with a warning of a field, did no better than predicting no change, and those with a gap of over 6 eV were about 1.2 eV off. The work and the dipole are unchecked. About a fifth of the library was added after this comparison: most of its magnets, ordered alloys and semimetals, every crystal of over 24 atoms, and those with Pr, Nd or a noble gas.", "properties": {"valence offset": {"bar": "missed, with a mean error in a change of 0.92 eV, against a bar of 0.35 and 1.76 for predicting no change", "least_change_taken_as_resolved": "0.95 eV"}, "conduction offset": {"bar": "missed, with a mean error in a change of 0.70 eV, against a bar of 0.35 and 1.42 for predicting no change", "least_change_taken_as_resolved": "0.95 eV"}}}, "warnings": ["Nothing tests how far the two crystals would react in time, or whether this interface could be grown. Other faces, endings or oxygen contents can give very different values."], "substrate": {"formula": "CdBr2", "space_group": "P6_3mc", "lattice_lengths_A": [3.99, 3.99, 12.612], "face": "(0001)", "cells_in_the_ending": 1, "outer_planes_before_relaxing": "Br, Cd at 1.6 Å", "on_the_relaxed_bare_face": "each element's outermost atom lies at a depth of 0.0 Å for Br and 1.6 Å for Cd", "hse06_gap_eV": 3.89, "r2scan_rvv10_gap_without_spin_orbit_coupling_eV": 3.42, "spin_orbit_coupling_included": true, "bare_ionisation_energy_eV": 7.82, "bare_electron_affinity_eV": 3.94}, "film": {"formula": "HfS2", "space_group": "P-3m1", "lattice_lengths_A": [3.63, 3.63, 5.885], "face": "(0001)", "cells_in_the_ending": 1, "outer_planes_before_relaxing": "S, Hf at 1.4 Å, S at 2.9 Å", "on_the_relaxed_bare_face": "each element's outermost atom lies at a depth of 0.0 Å for S and 1.5 Å for Hf", "note": "The lattice lengths are the unstrained crystal's, and the bare levels the strained film's.", "hse06_gap_eV": 1.85, "r2scan_rvv10_gap_without_spin_orbit_coupling_eV": 1.33, "spin_orbit_coupling_included": true, "bare_ionisation_energy_eV": 6.6, "bare_electron_affinity_eV": 4.76}, "fit": "4 cells of HfS₂(0001) on 3 of CdBr₂(0001), with [2-1-10] along [1-100], in 41.4 Å² and 84 atoms; the film is strained by −4.8% and −4.8% in the plane and +4.6% along its normal", "values": {"valence_offset_eV": 1.31, "conduction_offset_eV": -0.73, "work_of_separation_J_per_m2": 0.22, "shortest_distance_across_A": 3.54, "interface_dipole_eV": 0.09, "alignment": "straddling (type I), with the lower conduction edge in HfS₂ and the higher valence edge in HfS₂"}, "standard_errors": {}, "definitions": {"valence_offset_eV": "The film's valence edge less the substrate's.", "conduction_offset_eV": "The film's conduction edge less the substrate's.", "work_of_separation_J_per_m2": "The energy to part the interface into two relaxed slabs, with the film still strained.", "shortest_distance_across_A": "The shortest distance between an atom of the substrate and one of the film.", "interface_dipole_eV": "How far joining raises the film's levels against the substrate's, from where a common vacuum level puts them."}, "search": ["the learned potential PET-MAD, with D3's dispersion, relaxed 32 placings, and has a work of separation of 0.24 J/m² for this one", "CdBr₂ ends, before relaxing and in one cell of its face, in Br, Cd at 1.6 Å", "HfS₂ ends, before relaxing and in one cell of its face, in S, Hf at 1.4 Å, S at 2.9 Å", "this CdBr₂ is the 4H polytype, with four planes of anions to a repeat"], "other_endings": [], "bonding": "shortest distance across 3.54 Å (S–Br, the film's atom first); contacts within 1.17 times their covalent radii and 0.7 Å of both atoms' shortest: none", "structure": {"cell_A": [[0.0, 6.911, 0.0], [-5.985, -3.455, 0.0], [0.0, 0.0, 60.48]], "symbols": "Br Cd Br Br Cd Br Br Cd Br Br Cd Br Br Cd Br Br Cd Br Br Cd Br Br Cd Br Br Cd Br Br Cd Br Br Cd Br Br Cd Br S Hf S S Hf S S Hf S S Hf S S Hf S S Hf S S Hf S S Hf S S Hf S S Hf S S Hf S S Hf S S Hf S S Hf S S Hf S S Hf S", "substrate_atoms": 36, "positions_from_the_learned_potential_A": [[-3.99, 2.3, 6.91], [-1.99, 1.15, 8.47], [-3.99, -0.0, 10.03], [-2.0, 1.15, 13.17], [-3.99, 2.3, 14.74], [-3.99, 0.0, 16.31], [-3.99, 2.3, 19.48], [-2.0, 1.15, 21.05], [-3.99, 0.0, 22.62], [-2.02, 1.15, 25.76], [-4.01, 2.31, 27.32], [-4.01, 0.01, 28.88], [-5.98, -1.16, 6.91], [-3.99, 4.6, 8.47], [-5.98, 3.45, 10.03], [-3.99, -2.3, 13.17], [-0.0, 2.3, 14.74], [0.0, 0.0, 16.31], [-0.0, 2.3, 19.48], [-3.99, -2.3, 21.05], [0.0, 0.0, 22.62], [-4.02, -2.3, 25.77], [-0.03, 2.32, 27.32], [-0.04, 0.01, 28.87], [-1.99, 5.75, 6.91], [-5.98, 1.15, 8.47], [-2.0, 3.45, 10.03], [-5.98, 1.15, 13.17], [-2.0, 5.76, 14.74], [-2.0, 3.46, 16.31], [-2.0, 5.76, 19.48], [-5.98, 1.15, 21.05], [-2.0, 3.46, 22.62], [-0.02, 4.62, 25.77], [-2.02, -1.15, 27.32], [-2.02, 3.45, 28.88], [-1.25, -0.5, 53.57], [-3.25, -0.5, 52.05], [-2.25, 1.23, 50.54], [-1.26, -0.5, 47.52], [-3.25, -0.5, 46.0], [-2.25, 1.22, 44.48], [-1.26, -0.5, 41.36], [-3.25, -0.5, 39.85], [-2.25, 1.22, 38.33], [-1.25, -0.51, 35.31], [-3.24, -0.51, 33.79], [-2.24, 1.22, 32.27], [-1.25, 2.96, 53.57], [-3.25, 2.95, 52.05], [-2.25, 4.68, 50.54], [-1.26, 2.95, 47.52], [-3.25, 2.95, 46.0], [-2.25, 4.68, 44.48], [-1.26, 2.95, 41.36], [-3.25, 2.95, 39.85], [-2.25, 4.68, 38.33], [-1.24, 2.95, 35.31], [-3.23, 2.94, 33.79], [-2.24, 4.68, 32.27], [-4.25, -2.23, 53.57], [-0.25, 1.22, 52.05], [-5.24, -0.5, 50.54], [-4.25, -2.23, 47.52], [-0.26, 1.22, 46.0], [-5.24, -0.51, 44.48], [-4.25, -2.23, 41.36], [-0.26, 1.22, 39.85], [-5.24, -0.51, 38.33], [-4.23, -2.23, 35.3], [-0.24, 1.21, 33.79], [-5.24, -0.51, 32.27], [-4.25, 1.23, 53.57], [-0.25, 4.68, 52.05], [-5.24, 2.96, 50.54], [-4.25, 1.22, 47.52], [-0.26, 4.68, 46.0], [-5.24, 2.95, 44.48], [-4.25, 1.22, 41.36], [-0.26, 4.68, 39.85], [-5.24, 2.95, 38.33], [-4.23, 1.23, 35.31], [-0.24, 4.67, 33.79], [-5.23, 2.94, 32.28]], "relaxed_positions_A": [[-3.99, 2.3, 6.91], [-1.99, 1.15, 8.47], [-3.99, -0.0, 10.03], [-2.0, 1.15, 13.17], [-3.99, 2.3, 14.74], [-3.99, 0.0, 16.31], [-3.99, 2.3, 19.48], [-2.0, 1.15, 21.05], [-3.99, 0.0, 22.62], [-2.02, 1.15, 25.76], [-4.01, 2.31, 27.32], [-4.01, 0.01, 28.88], [-5.98, -1.16, 6.91], [-3.99, 4.6, 8.47], [-5.98, 3.45, 10.03], [-3.99, -2.3, 13.17], [0.0, 2.3, 14.74], [0.0, 0.0, 16.31], [0.0, 2.3, 19.48], [-3.99, -2.3, 21.05], [0.0, 0.0, 22.62], [-4.02, -2.3, 25.77], [-0.03, 2.32, 27.32], [-0.04, 0.01, 28.87], [-1.99, 5.75, 6.91], [-5.98, 1.15, 8.47], [-2.0, 3.45, 10.03], [-5.98, 1.15, 13.17], [-2.0, 5.76, 14.74], [-2.0, 3.46, 16.31], [-2.0, 5.76, 19.48], [-5.98, 1.15, 21.05], [-2.0, 3.46, 22.62], [-0.02, 4.62, 25.77], [-2.02, -1.15, 27.32], [-2.02, 3.45, 28.88], [-1.25, -0.5, 53.57], [-3.25, -0.5, 52.05], [-2.25, 1.23, 50.54], [-1.26, -0.5, 47.52], [-3.25, -0.5, 46.0], [-2.25, 1.22, 44.48], [-1.26, -0.5, 41.36], [-3.25, -0.5, 39.85], [-2.25, 1.22, 38.33], [-1.25, -0.51, 35.31], [-3.24, -0.51, 33.79], [-2.24, 1.22, 32.27], [-1.25, 2.96, 53.57], [-3.25, 2.95, 52.05], [-2.25, 4.68, 50.54], [-1.26, 2.95, 47.52], [-3.25, 2.95, 46.0], [-2.25, 4.68, 44.48], [-1.26, 2.95, 41.36], [-3.25, 2.95, 39.85], [-2.25, 4.68, 38.33], [-1.24, 2.95, 35.31], [-3.23, 2.94, 33.79], [-2.24, 4.68, 32.27], [-4.25, -2.23, 53.57], [-0.25, 1.22, 52.05], [-5.24, -0.5, 50.54], [-4.25, -2.23, 47.52], [-0.26, 1.22, 46.0], [-5.24, -0.51, 44.48], [-4.25, -2.23, 41.36], [-0.26, 1.22, 39.85], [-5.24, -0.51, 38.33], [-4.23, -2.23, 35.3], [-0.24, 1.21, 33.79], [-5.24, -0.51, 32.27], [-4.25, 1.23, 53.57], [-0.25, 4.68, 52.05], [-5.24, 2.96, 50.54], [-4.25, 1.22, 47.52], [-0.26, 4.68, 46.0], [-5.24, 2.95, 44.48], [-4.25, 1.22, 41.36], [-0.26, 4.68, 39.85], [-5.24, 2.95, 38.33], [-4.23, 1.23, 35.31], [-0.24, 4.67, 33.79], [-5.23, 2.94, 32.28]], "largest_force_eV_per_A": 0.063}, "notes_on_the_results": {"warnings": ["In the slab of HfS₂, the elements' potentials have shifted from the bulk's by amounts that differ by 0.49 eV, and their mean places its edges."]}, "run_times": ["structure search with the learned potential PET-MAD and D3 (84 atoms): 93 s on 16 vCPUs (AMD EPYC).", "r²SCAN+rVV10 potentials and edges of a bulk crystal in our DFT code, 2 runs (3 to 6 atoms): 5 s each on 16 vCPUs (AMD EPYC).", "HSE06 band edges of a bulk crystal in our DFT code, 2 runs (3 to 6 atoms): 8 to 9 s each on 16 vCPUs (AMD EPYC).", "r²SCAN+rVV10 relaxation of a slab in our DFT code, 3 runs (36 to 84 atoms): 47 to 203 s each on 16 vCPUs (Intel Xeon).", "r²SCAN+rVV10 single point of a slab in our DFT code, 3 runs (36 to 84 atoms): 20 to 116 s each on 16 vCPUs (AMD EPYC, Intel Xeon)."]}